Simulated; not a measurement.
{"property": "wetting of a surface by a metal: the energies of its first pseudomorphic layers", "metal": "Nb", "substrate": "bare cubic TaN(100)", "series": ["Whole layers on bare cubic TaN(100), by the metal", "Whole layers of Nb, by the substrate"], "slab": "The slab was cut from the bulk crystal, with 3 atomic layers. The lowest is held at the bulk's places. Its cell has 6 atoms. Real cubic TaN has vacancies. A wider cell of this perfect, thin slab distorts, and gains about 0.17 eV for each top Ta, which this cell can't. It's soft, so the methods can differ widely on it. ", "method": "Plane-wave PAW DFT, with a dipole correction, a 15×15 k-mesh and 0.15 eV of Gaussian smearing, from which the energies are extrapolated to none. r²SCAN+rVV10 (cutoff 510 eV) chose the structures. PBEsol (510 eV), rev-vdW-DF2 (510 eV) and RPBE (510 eV) relaxed those again wherever they give a value, with no wider search. All are on r²SCAN+rVV10's lattice. In the DFT code each final energy had a search for lower electronic states with collinear spins, which doesn't try every magnetic order. There is no spin–orbit, zero-point or thermal term, and no vibrations were calculated. The free atom is in each method's lowest state, which needn't be the real atom's.", "search": "Each layer has one atom in the face's smallest cell. It was relaxed from several symmetric places on each of the lowest stacks so far. Each method then relaxed the best again from a shifted start with no symmetry, while the other places may be saddles. Each unslid stack that led in a method was also begun with the slab's free planes slid, with and without the buckling that goes with that, and the other methods also began from the lowest unslid stack. The face's smallest cell allows nothing with a longer period, such as a slightly denser or looser layer, a dislocation, a ripple, or an alloy or antiferromagnetic order within a layer, any of which could lie lower. The clean face is unreconstructed too, which favours wetting where the real one reconstructs.", "definitions": "A layer's energy is the best stack's with it less the best without it, for each atom, over the unstrained bulk metal. If the first is negative, a whole layer is lower than large islands on this bare surface, so the metal wets it in equilibrium. If it's positive, this pseudomorphic layer alone doesn't wet.", "known_errors": "This method missed our own mark against measurements. In r²SCAN+rVV10 the first layer's sign gave the observed growth in 29 of 35 pairs, and wrongly said 'wets' in 1 and 'does not wet' in 5, while guessing that metals alone are wetted gets 29. Most of the latter misses are cobalt's. Real growth needn't be in equilibrium, and no nitride or carbide was among those pairs. On twelve of their own faces, metals' layers, which should be zero, were within 0.04 eV of it (about 1% of their cohesive energies). The smallest cell can hold a layer that isn't stable. ", "doubts": ["Some of these results are doubtful; see the notes after them."], "layers'_energies_over_the_bulk_metal_eV": {"layer 1": {"r²SCAN+rVV10": 0.3, "PBEsol": 0.42, "rev-vdW-DF2": 0.39, "RPBE": 0.47}, "layer 2": {"r²SCAN+rVV10": -0.02, "PBEsol": 0.07, "rev-vdW-DF2": 0.06, "RPBE": 0.03}, "layer 3": {"r²SCAN+rVV10": -0.04, "PBEsol": -0.09, "rev-vdW-DF2": -0.03, "RPBE": 0.08}}, "agreement_on_the_sign": {"layer 1": "all 4 methods agree", "layer 2": "too close to tell, as a value is within 0.04 eV of zero", "layer 3": "the methods disagree"}, "first_layer's_change_of_the_surface_energy_J_per_m2": {"r²SCAN+rVV10": 0.5, "PBEsol": 0.7, "rev-vdW-DF2": 0.65, "RPBE": 0.77}, "first_layer's_binding_against_free_atoms_eV": {"r²SCAN+rVV10": 6.46, "PBEsol": 7.28, "rev-vdW-DF2": 6.95, "RPBE": 5.92}, "free_atom's_unpaired_electrons": {"r²SCAN+rVV10": 5.0, "PBEsol": 5.0, "rev-vdW-DF2": 5.0, "RPBE": 5.0}, "bulk_metal_cohesive_energy_eV": {"r²SCAN+rVV10": 6.76, "PBEsol": 7.7, "rev-vdW-DF2": 7.34, "RPBE": 6.39}, "in_r²SCAN+rVV10": {"surface_cell_ang": [[3.102, 0.0], [0.0, 3.102]], "bulk_metal": "bcc, with a = 3.294 Å", "principal_strains_of_the_layers_percent": {"against its own bcc (100)": [-5.8, -5.8]}, "clean_slab": {"work_function_eV": 3.38}, "with 1 layer": {"neighbours_beneath_from_the_first_layer_up": ["1 N at 2.18 Å, and straight above N at a depth of 2.18 Å"], "bader_charges_from_the_first_layer_up_e": [0.31], "Hirshfeld_moments_from_the_first_layer_up_muB": [0.23], "top_layer's_d_band_centre_within_-10_to_8_eV_of_the_Fermi_level_eV": 0.56, "work_function_eV": 4.33, "atoms_ang": ["Ta 0.000 0.000 2.000", "N 1.551 1.551 2.000", "N 0.372 0.372 4.350", "Ta 1.913 1.913 4.086", "Ta 0.332 0.332 6.598", "N 1.894 1.894 6.344", "Nb 1.943 1.943 8.528"]}, "with 2 layers": {"neighbours_beneath_from_the_first_layer_up": ["1 N at 2.29 Å, and straight above N at a depth of 2.28 Å", "1 Nb at 2.61 Å, 2 Nb at 2.82 Å and 1 Nb at 3.02 Å"], "bader_charges_from_the_first_layer_up_e": [0.33, -0.05], "Hirshfeld_moments_from_the_first_layer_up_muB": [0.0, 0.0], "top_layer's_d_band_centre_within_-10_to_8_eV_of_the_Fermi_level_eV": 0.68, "work_function_eV": 4.01, "atoms_ang": ["Ta 0.000 0.000 2.000", "N 1.551 1.551 2.000", "N 0.392 0.392 4.393", "Ta 1.932 1.932 4.104", "Ta 0.364 0.364 6.660", "N 1.928 1.928 6.325", "Nb 2.008 2.008 8.608", "Nb 3.744 3.744 10.368"]}, "with 3 layers": {"neighbours_beneath_from_the_first_layer_up": ["1 N at 2.27 Å, and straight above N at a depth of 2.27 Å", "1 Nb at 2.74 Å, 2 Nb at 2.77 Å and 1 Nb at 2.79 Å, and straight above Ta at a depth of 3.63 Å", "1 Nb at 2.71 Å, 2 Nb at 2.74 Å and 1 Nb at 2.77 Å, and straight above Nb at a depth of 3.32 Å"], "bader_charges_from_the_first_layer_up_e": [0.34, 0.05, -0.08], "Hirshfeld_moments_from_the_first_layer_up_muB": [0.0, 0.0, 0.0], "top_layer's_d_band_centre_within_-10_to_8_eV_of_the_Fermi_level_eV": 0.67, "work_function_eV": 4.05, "atoms_ang": ["Ta 0.000 0.000 2.000", "N 1.551 1.551 2.000", "N 0.389 0.389 4.378", "Ta 1.928 1.928 4.104", "Ta 0.362 0.362 6.663", "N 1.922 1.922 6.332", "Nb 1.938 1.938 8.605", "Nb 3.509 3.509 10.291", "Nb 5.086 5.086 11.928"]}}, "notes_on_the_results": {"doubts": ["The program questioned the state or energy of the free atom in PBEsol (fractionally_occupied_shell) and the free atom in rev-vdW-DF2 (fractionally_occupied_shell).", "With the stack of 1, a layer moved from r²SCAN+rVV10's structure by 0.5 Å in PBEsol, 0.5 Å in rev-vdW-DF2 and 0.3 Å in RPBE, so that energy is of another structure, which also affects any that is counted from it.", "With the stack of 2, a layer moved from r²SCAN+rVV10's structure by 0.5 Å in PBEsol and 0.5 Å in rev-vdW-DF2, so that energy is of another structure, which also affects any that is counted from it.", "With the stack of 3, a layer moved from r²SCAN+rVV10's structure by 0.5 Å in PBEsol and 0.5 Å in rev-vdW-DF2, so that energy is of another structure, which also affects any that is counted from it.", "Under the stack of 1 an atom of the substrate moved by 0.6 Å in r²SCAN+rVV10 and 0.8 Å in RPBE, so the energy there includes a change of the substrate itself.", "Under the stack of 2 an atom of the substrate moved by 0.7 Å in r²SCAN+rVV10 and 0.8 Å in RPBE, so the energy there includes a change of the substrate itself.", "Under the stack of 3 an atom of the substrate moved by 0.7 Å in r²SCAN+rVV10 and 0.8 Å in RPBE, so the energy there includes a change of the substrate itself."]}, "run_times": ["r²SCAN+rVV10 relaxation of a clean slab (6 atoms): 105 s on 16 vCPUs (AMD EPYC).", "r²SCAN+rVV10 relaxation of whole layers, with the search for lower states, in the DFT code, 26 runs (7 to 9 atoms): 163 to 1,644 s each on 8 vCPUs (AMD EPYC, Intel Xeon).", "r²SCAN+rVV10 relaxation of whole layers from a shifted start, with no symmetry, in the DFT code, 7 runs (7 to 9 atoms): 99 to 523 s each on 8 vCPUs (AMD EPYC, Intel Xeon).", "PBEsol relaxation of a clean slab, 2 runs (6 atoms): 7 to 44 s each on 16 vCPUs (AMD EPYC).", "PBEsol relaxation of whole layers, with the search for lower states, in the DFT code, 18 runs (7 to 9 atoms): 69 to 387 s each on 8 vCPUs (AMD EPYC, Intel Xeon).", "PBEsol relaxation of whole layers from a shifted start, with no symmetry, in the DFT code, 6 runs (7 to 9 atoms): 48 to 95 s each on 8 vCPUs (AMD EPYC, Intel Xeon).", "rev-vdW-DF2 relaxation of a clean slab, 2 runs (6 atoms): 9 to 40 s each on 16 vCPUs (AMD EPYC).", "rev-vdW-DF2 relaxation of whole layers, with the search for lower states, in the DFT code, 18 runs (7 to 9 atoms): 63 to 306 s each on 8 vCPUs (AMD EPYC, Intel Xeon).", "rev-vdW-DF2 relaxation of whole layers from a shifted start, with no symmetry, in the DFT code, 6 runs (7 to 9 atoms): 45 to 139 s each on 8 vCPUs (AMD EPYC, Intel Xeon).", "RPBE relaxation of a clean slab, 2 runs (6 atoms): 10 to 50 s each on 16 vCPUs (AMD EPYC).", "RPBE relaxation of whole layers, with the search for lower states, in the DFT code, 12 runs (7 to 9 atoms): 76 to 299 s each on 8 vCPUs (AMD EPYC, Intel Xeon).", "RPBE relaxation of whole layers from a shifted start, with no symmetry, in the DFT code, 6 runs (7 to 9 atoms): 49 to 133 s each on 8 vCPUs (AMD EPYC, Intel Xeon).", "r²SCAN+rVV10 single point of a clean slab, with the search for lower states, in the DFT code (6 atoms): 117 s on 16 vCPUs (AMD EPYC).", "r²SCAN+rVV10 states of a free atom in the DFT code (1 atoms): 89 s on 8 vCPUs (AMD EPYC).", "r²SCAN+rVV10 relaxation of a bulk metal in the DFT code (1 atoms): 17 s on 8 vCPUs (AMD EPYC).", "PBEsol single point of a clean slab, with the search for lower states, in the DFT code (6 atoms): 31 s on 16 vCPUs (AMD EPYC).", "PBEsol states of a free atom in the DFT code (1 atoms): 17 s on 8 vCPUs (AMD EPYC).", "PBEsol relaxation of a bulk metal in the DFT code (1 atoms): 14 s on 8 vCPUs (AMD EPYC).", "rev-vdW-DF2 single point of a clean slab, with the search for lower states, in the DFT code (6 atoms): 46 s on 16 vCPUs (AMD EPYC).", "rev-vdW-DF2 states of a free atom in the DFT code (1 atoms): 48 s on 8 vCPUs (AMD EPYC).", "rev-vdW-DF2 relaxation of a bulk metal in the DFT code (1 atoms): 13 s on 8 vCPUs (AMD EPYC).", "RPBE single point of a clean slab, with the search for lower states, in the DFT code (6 atoms): 33 s on 16 vCPUs (AMD EPYC).", "RPBE states of a free atom in the DFT code (1 atoms): 28 s on 8 vCPUs (AMD EPYC).", "RPBE relaxation of a bulk metal in the DFT code (1 atoms): 11 s on 8 vCPUs (AMD EPYC)."]}